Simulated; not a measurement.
{"material": "Fd-3m LaPt₂(111) on P6₃/mmc GaSe(0001)", "family": "metals on semiconductors and insulators", "design": {"substrate": "GaSe P6_3/mmc", "film": "LaPt2", "fit": 1}, "method": "One abrupt interface between two stoichiometric slabs in vacuum, at 0 K, with the film strained to the substrate. Indices are on the axes of each space group's standard setting. Each crystal was relaxed beforehand in r²SCAN+rVV10 in VASP. The learned potential PET-MAD ranked its faces and endings, and with D3 chose the arrangement, and but for magnetic metals and some other magnets set the film's thinning and inner displacements and each slab's far face, which DFT holds as they are. r²SCAN+rVV10 in our DFT code (PAW, 480 eV, dipole correction) relaxed up to 6 Å on each side of the interface, and the same atoms of each slab alone, for up to three pairs of endings. The values are those of the pair with the highest work of separation less the cost of its two cuts, which is the potential's less what the bare slabs gain in DFT. Band edges are those of the unstrained bulk crystals in HSE06, plus any spin–orbit shift from r²SCAN in VASP, lined up by the atoms' potentials in each slab's middle, and followed to the interface along any field there.", "check_against_measurements": {"summary": "The barriers were compared with published measurements on 249 pairs, whatever face was measured and with a pair's two barriers related by its measured gap, and were 0.45 eV off for electrons and 0.53 for holes (root mean square), with the largest misses on wide gaps. Their differences between two substrates under one metal beat predicting none, though for electrons only narrowly without the gaps of over 5 eV, but those between two metals on one substrate didn't: they were 0.44 eV off against 0.38, though 70% of those measured at 0.2 eV or more had the right sign. The works were compared with those of 62 pairs, mostly from liquid drops on ceramics or glass and then raised by 28% (the median by which the solid metals' calculated surface energies exceed their liquids' measured surface tensions), and were 0.76 J/m² too high on average, most of all on nitrides, SiC and diamond, and their differences were worse than predicting none (1.04 against 0.54 J/m²). The dipole is unchecked. Where two metals' barriers were calculated to differ by 0.65 eV or more, the measured difference was typically a third of that, so a ranking of metals is the calculation's, and may not hold in real contacts. The 25 electron barriers that were calculated at 0.6 eV or less, with 1.5 eV or more for holes, were 0.5 eV too low on average. About a fifth of the library was added after this comparison: most of its magnets, ordered alloys and semimetals, every crystal of over 24 atoms, and those with Pr, Nd or a noble gas. Eleven electron barriers with those metals, seven of them Cr's, were then 0.77 eV off, or 0.43 without Cr on BN, which was 2.2 eV too low. Three more were stopped unfinished.", "properties": {"electron barrier": {"bar": "missed, with an error in a change of substrate of 0.63 eV, against a bar of 0.40 and 1.31 for predicting no change", "least_change_taken_as_resolved": "0.65 eV"}, "hole barrier": {"bar": "missed, with an error in a change of substrate of 0.80 eV, against a bar of 0.40 and 1.71 for predicting no change", "least_change_taken_as_resolved": "0.8 eV"}}, "failed": {"a barrier's change between two metals on one substrate": "an error of 0.44 eV, against a bar of 0.40 and 0.38 for predicting no change", "work of separation": "an error in a change of 1.04 J/m², against a bar of 0.45 and 0.54 for predicting no change"}}, "known_limit": "Against measurements of liquid metals on crystals with a gap, this method's works of separation did worse than predicting no change. They are those of ideal, clean faces, and can be many times the measured ones, above all on diamond, SiC and nitrides.", "warnings": ["Nothing tests how far the two crystals would react in time, or whether this interface could be grown. Other faces, endings or oxygen contents can give very different values."], "caution": "Some of these results are doubtful; see the notes after them.", "substrate": {"formula": "GaSe", "space_group": "P6_3/mmc", "lattice_lengths_A": [3.757, 3.757, 16.024], "face": "(0001)", "cells_in_the_ending": 1, "outer_planes_before_relaxing": "Se, Ga at 1.2 Å", "on_the_relaxed_bare_face": "each element's outermost atom lies at a depth of 0.0 Å for Se and 1.2 Å for Ga", "hse06_gap_eV": 1.79, "r2scan_rvv10_gap_without_spin_orbit_coupling_eV": 1.41, "spin_orbit_coupling_included": true, "bare_ionisation_energy_eV": 5.44, "bare_electron_affinity_eV": 3.64}, "film": {"formula": "LaPt2", "space_group": "Fd-3m", "lattice_lengths_A": [7.801, 7.801, 7.801], "face": "(111)", "cells_in_the_ending": 1, "outer_planes_before_relaxing": "La, Pt at 0.6 Å, La at 1.1 Å, Pt₃ at 2.8 Å", "on_the_relaxed_bare_face": "each element's outermost atom lies at a depth of 0.0 Å for La and 0.4 Å for Pt", "note": "The lattice lengths are the unstrained crystal's, and the bare levels the strained film's.", "bare_work_function_eV": 3.39}, "fit": "3 cells of LaPt₂(111) on 7 of GaSe(0001), with [1-21] along [5-4-10], in 85.6 Å² and 138 atoms; the film is strained by +4.1% and +4.1% in the plane and −3.3% along its normal", "values": {"electron_barrier_eV": 1.5, "hole_barrier_eV": 0.29, "work_of_separation_J_per_m2": 1.13, "shortest_distance_across_A": 2.45, "interface_dipole_eV": -1.76}, "standard_errors": {}, "definitions": {"electron_barrier_eV": "The substrate's conduction edge less the Fermi level.", "hole_barrier_eV": "The Fermi level less the substrate's valence edge.", "work_of_separation_J_per_m2": "The energy to part the interface into two relaxed slabs, with the film still strained.", "shortest_distance_across_A": "The shortest distance between an atom of the substrate and one of the film.", "interface_dipole_eV": "How far joining raises the film's levels against the substrate's, from where a common vacuum level puts them."}, "search": ["the learned potential PET-MAD, with D3's dispersion, relaxed 48 placings of 3 pairs of endings, and has a work of separation of 1.19 J/m² for this one", "GaSe ends, before relaxing and in one cell of its face, in Se, Ga at 1.2 Å", "LaPt₂ ends, before relaxing and in one cell of its face, in La, Pt at 0.6 Å, La at 1.1 Å, Pt₃ at 2.8 Å"], "other_endings": ["in the same DFT with LaPt₂ ending in Pt, La at 0.6 Å, Pt₃ at 2.3 Å, which ranks 0.34 J/m² behind: electron barrier 0.38 eV, hole barrier 1.41 eV, dipole −0.35 eV and work of separation 0.83 J/m², with a bare work function of 3.68 eV for LaPt₂ and Pt–Se nearest across (its joined cell's furthest atom, of Se, moved 0.19 Å)", "in the same DFT with LaPt₂ ending in La, Pt₃ at 1.7 Å, which ranks 0.52 J/m² behind: electron barrier 0.14 eV, hole barrier 1.65 eV, dipole −1.23 eV and work of separation 0.66 J/m², with a bare work function of 2.56 eV for LaPt₂ and La–Se nearest across (its joined cell's furthest atom, of La, moved 2.61 Å; less sure, for charge in r²SCAN's own bands, a rearranged joined cell and a rearranged bare slab)"], "bonding": "shortest distance across 2.45 Å (Pt–Se, the film's atom first); contacts within 1.17 times their covalent radii and 0.7 Å of both atoms' shortest: Pt–Se 3.5 per nm² at 2.45–2.46 Å, La–Se 14.0 per nm² at 2.91–3.23 Å, La–Ga 4.7 per nm² at 3.02–3.50 Å", "structure": {"cell_A": [[-1.879, 9.762, 0.0], [-7.515, -6.508, 0.0], [0.0, 0.0, 48.0]], "symbols": "Se Ga Ga Se Se Ga Ga Se Se Ga Ga Se Se Ga Ga Se Se Ga Ga Se Se Ga Ga Se Se Ga Ga Se Se Ga Ga Se Se Ga Ga Se Se Ga Ga Se Se Ga Ga Se Se Ga Ga Se Se Ga Ga Se Se Ga Ga Se Se Ga Ga Se Se Ga Ga Se Se Ga Ga Se Se Ga Ga Se Se Ga Ga Se Se Ga Ga Se Se Ga Ga Se Pt Pt Pt La Pt La Pt Pt Pt La Pt La Pt Pt Pt La Pt La Pt Pt Pt La Pt La Pt Pt Pt La Pt La Pt Pt Pt La Pt La Pt Pt Pt La Pt La Pt Pt Pt La Pt La Pt Pt Pt La Pt La", "substrate_atoms": 84, "positions_from_the_learned_potential_A": [[-5.64, -1.08, 6.54], [-3.76, -2.17, 7.7], [-3.76, -2.17, 10.14], [-5.64, -1.08, 11.31], [-3.76, -2.17, 14.57], [-5.64, -1.08, 15.73], [-5.64, -1.08, 18.16], [-3.76, -2.17, 19.32], [-5.64, -1.08, 22.58], [-3.76, -2.15, 23.75], [-3.8, -1.6, 26.16], [-5.32, -1.96, 29.09], [-7.52, 2.17, 6.54], [-5.64, 1.09, 7.7], [-5.64, 1.08, 10.14], [-7.52, 2.17, 11.31], [-5.64, 1.08, 14.57], [-7.52, 2.17, 15.73], [-7.52, 2.17, 18.16], [-5.64, 1.08, 19.32], [-7.52, 2.17, 22.58], [-5.62, 1.07, 23.79], [-5.56, 0.4, 26.16], [-7.08, 3.12, 28.71], [-3.76, 2.17, 6.54], [-1.88, 1.09, 7.7], [-1.88, 1.08, 10.14], [-3.76, 2.17, 11.31], [-1.88, 1.08, 14.57], [-3.76, 2.17, 15.73], [-3.76, 2.17, 18.16], [-1.88, 1.08, 19.32], [-3.76, 2.17, 22.58], [-1.89, 1.11, 23.7], [-1.86, 1.22, 26.15], [-3.84, 2.19, 27.34], [-5.64, 5.43, 6.54], [-3.76, 4.34, 7.7], [-3.76, 4.34, 10.14], [-5.64, 5.42, 11.31], [-3.76, 4.34, 14.57], [-5.64, 5.42, 15.73], [-5.64, 5.42, 18.16], [-3.76, 4.34, 19.32], [-5.64, 5.42, 22.58], [-3.76, 4.33, 23.71], [-3.41, 4.37, 26.11], [-5.41, 5.73, 26.96], [-7.52, -4.34, 6.54], [-7.52, 4.34, 7.7], [-7.51, 4.34, 10.14], [-7.52, -4.34, 11.31], [-7.52, 4.34, 14.57], [-7.52, -4.34, 15.73], [-7.52, -4.34, 18.16], [-7.52, 4.34, 19.32], [-7.52, -4.34, 22.58], [-7.52, 4.3, 23.77], [-7.46, 4.5, 26.37], [-7.58, -3.98, 27.32], [-1.88, 5.43, 6.54], [-7.52, -2.17, 7.7], [-7.51, -2.17, 10.14], [-1.88, 5.42, 11.31], [-7.52, -2.17, 14.57], [-1.88, 5.42, 15.73], [-1.88, 5.42, 18.16], [-7.52, -2.17, 19.32], [-1.88, 5.42, 22.58], [-7.52, -2.14, 23.8], [-8.33, -1.79, 26.11], [-2.64, 5.9, 29.11], [-1.88, -1.08, 6.54], [-1.88, 7.6, 7.7], [-1.88, 7.59, 10.14], [-1.88, -1.08, 11.31], [-1.88, 7.59, 14.57], [-1.88, -1.08, 15.73], [-1.88, -1.08, 18.16], [-1.88, 7.59, 19.32], [-1.88, -1.08, 22.58], [-1.88, 7.57, 23.77], [-8.67, 0.87, 26.14], [-1.68, -0.92, 27.31], [-5.54, -1.97, 41.46], [-0.93, 3.98, 41.45], [-6.51, -4.77, 41.46], [-1.82, 1.25, 40.64], [-6.82, -3.09, 39.39], [-2.44, 4.5, 38.93], [-0.56, 2.32, 37.27], [-3.38, 1.79, 37.27], [-7.13, -1.47, 37.26], [-2.44, 4.5, 35.59], [-1.81, 1.23, 35.14], [-6.81, -3.12, 34.69], [-2.99, 0.14, 32.96], [-0.24, 0.78, 32.98], [-2.22, 2.8, 32.99], [-7.01, -2.98, 31.35], [-2.41, 4.1, 30.76], [-1.89, 1.23, 29.69], [-1.78, 8.88, 41.46], [-2.81, -1.45, 41.45], [-2.75, 6.08, 41.46], [-5.58, 5.59, 40.64], [-3.06, 7.75, 39.39], [-4.32, -0.92, 38.93], [-4.32, 6.66, 37.27], [-5.26, -3.64, 37.27], [-1.5, -0.39, 37.26], [-4.32, -0.93, 35.59], [-5.59, 5.58, 35.07], [-3.11, 7.75, 34.68], [-6.82, 4.55, 32.82], [-4.04, 4.99, 32.86], [-3.93, -2.55, 32.84], [-2.79, 7.83, 31.37], [-4.11, -0.63, 30.75], [-5.51, 5.54, 30.05], [-3.66, 3.45, 41.46], [-6.56, 2.89, 41.45], [-4.63, 0.65, 41.46], [-7.46, 0.17, 40.64], [-4.94, 2.33, 39.39], [-8.08, 3.42, 38.93], [-6.2, 1.23, 37.27], [-1.5, 7.21, 37.27], [-5.25, 3.95, 37.26], [-8.07, 3.41, 35.59], [-7.45, 0.17, 35.11], [-4.92, 2.35, 34.64], [-1.23, 5.58, 32.99], [-5.87, -0.41, 32.98], [-7.7, 1.81, 32.93], [-5.11, 2.09, 31.22], [-8.42, 3.6, 30.7], [-7.33, 0.1, 28.73]], "relaxed_positions_A": [[-5.64, -1.08, 6.54], [-3.76, -2.17, 7.7], [-3.76, -2.17, 10.14], [-5.64, -1.08, 11.31], [-3.76, -2.17, 14.57], [-5.64, -1.08, 15.73], [-5.64, -1.08, 18.16], [-3.76, -2.17, 19.32], [-5.64, -1.08, 22.58], [-3.76, -2.14, 23.73], [-3.82, -1.55, 26.14], [-5.37, -1.97, 29.07], [-7.52, 2.17, 6.54], [-5.64, 1.09, 7.7], [-5.64, 1.08, 10.14], [-7.52, 2.17, 11.31], [-5.64, 1.08, 14.57], [-7.52, 2.17, 15.73], [-7.52, 2.17, 18.16], [-5.64, 1.08, 19.32], [-7.52, 2.17, 22.58], [-5.61, 1.07, 23.81], [-5.64, 0.5, 26.22], [-7.01, 3.15, 28.7], [-3.76, 2.17, 6.54], [-1.88, 1.09, 7.7], [-1.88, 1.08, 10.14], [-3.76, 2.17, 11.31], [-1.88, 1.08, 14.57], [-3.76, 2.17, 15.73], [-3.76, 2.17, 18.16], [-1.88, 1.08, 19.32], [-3.76, 2.17, 22.58], [-1.88, 1.1, 23.69], [-1.83, 1.2, 26.12], [-3.83, 2.17, 27.3], [-5.64, 5.43, 6.54], [-3.76, 4.34, 7.7], [-3.76, 4.34, 10.14], [-5.64, 5.42, 11.31], [-3.76, 4.34, 14.57], [-5.64, 5.42, 15.73], [-5.64, 5.42, 18.16], [-3.76, 4.34, 19.32], [-5.64, 5.42, 22.58], [-3.76, 4.33, 23.7], [-3.39, 4.35, 26.11], [-5.39, 5.75, 26.93], [-7.52, -4.34, 6.54], [-7.52, 4.34, 7.7], [-7.51, 4.34, 10.14], [-7.52, -4.34, 11.31], [-7.52, 4.34, 14.57], [-7.52, -4.34, 15.73], [-7.52, -4.34, 18.16], [-7.52, 4.34, 19.32], [-7.52, -4.34, 22.58], [-7.53, 4.3, 23.75], [-7.45, 4.51, 26.33], [-7.58, -3.99, 27.32], [-1.88, 5.43, 6.54], [-7.52, -2.17, 7.7], [-7.51, -2.17, 10.14], [-1.88, 5.42, 11.31], [-7.52, -2.17, 14.57], [-1.88, 5.42, 15.73], [-1.88, 5.42, 18.16], [-7.52, -2.17, 19.32], [-1.88, 5.42, 22.58], [-7.52, -2.15, 23.8], [-8.34, -1.8, 26.12], [-2.68, 5.89, 29.1], [-1.88, -1.08, 6.54], [-1.88, 7.6, 7.7], [-1.88, 7.59, 10.14], [-1.88, -1.08, 11.31], [-1.88, 7.59, 14.57], [-1.88, -1.08, 15.73], [-1.88, -1.08, 18.16], [-1.88, 7.59, 19.32], [-1.88, -1.08, 22.58], [-1.87, 7.57, 23.77], [-8.63, 0.89, 26.14], [-1.63, -0.97, 27.27], [-5.54, -1.99, 41.4], [-0.93, 3.96, 41.4], [-6.51, -4.79, 41.4], [-1.82, 1.23, 40.58], [-6.82, -3.11, 39.33], [-2.44, 4.49, 38.87], [-0.56, 2.3, 37.21], [-3.38, 1.77, 37.21], [-7.13, -1.49, 37.2], [-2.44, 4.48, 35.53], [-1.82, 1.21, 35.12], [-6.81, -3.14, 34.61], [-2.98, 0.16, 32.91], [-0.26, 0.77, 32.95], [-2.2, 2.78, 32.96], [-7.05, -3.01, 31.32], [-2.43, 4.08, 30.72], [-1.9, 1.2, 29.62], [-1.78, 8.86, 41.4], [-2.81, -1.46, 41.4], [-2.75, 6.06, 41.4], [-5.58, 5.57, 40.58], [-3.06, 7.74, 39.33], [-4.32, -0.94, 38.87], [-4.32, 6.64, 37.21], [-5.26, -3.65, 37.21], [-1.5, -0.4, 37.2], [-4.32, -0.94, 35.53], [-5.58, 5.57, 35.02], [-3.1, 7.73, 34.61], [-6.83, 4.55, 32.81], [-4.05, 4.96, 32.83], [-3.92, -2.55, 32.82], [-2.82, 7.86, 31.34], [-4.12, -0.64, 30.72], [-5.53, 5.58, 30.01], [-3.66, 3.44, 41.4], [-6.56, 2.88, 41.4], [-4.63, 0.64, 41.4], [-7.46, 0.15, 40.58], [-4.94, 2.31, 39.33], [-8.08, 3.4, 38.87], [-6.2, 1.22, 37.21], [-1.5, 7.19, 37.21], [-5.25, 3.94, 37.2], [-8.08, 3.4, 35.53], [-7.46, 0.15, 35.06], [-4.91, 2.33, 34.56], [-1.23, 5.56, 32.94], [-5.85, -0.38, 32.94], [-7.72, 1.8, 32.91], [-5.1, 2.14, 31.17], [-8.4, 3.56, 30.69], [-7.36, 0.14, 28.77]], "largest_force_eV_per_A": 0.056}, "notes_on_the_results": {"warnings": ["The joined cell has rearranged, moving an atom of Se in GaSe by 2.0 Å and an atom of La in LaPt₂ by 1.4 Å, and another search could end elsewhere.", "The crystals have begun to react or mix, and the values include that. These atoms have lost at least half of their shortest bonds to their own crystal, and are bonded to the other: 3 Se of GaSe (from Ga to Pt) and 1 La of LaPt₂ (from Pt to Se)."]}, "run_times": ["structure search with the learned potential PET-MAD and D3 (138 atoms): 317 s on 16 vCPUs (Intel Xeon).", "r²SCAN+rVV10 potentials and edges of a bulk crystal in our DFT code (8 atoms): 7 s on 16 vCPUs (Intel Xeon).", "HSE06 band edges of a bulk crystal in our DFT code (8 atoms): 7 s on 16 vCPUs (AMD EPYC).", "r²SCAN+rVV10 relaxation of a slab in our DFT code, 5 runs (54 to 138 atoms): 103 to 632 s each on 16 vCPUs (Intel Xeon).", "r²SCAN+rVV10 single point of a slab in our DFT code, 3 runs (138 atoms): 258 to 550 s each on 60 vCPUs (Intel Xeon).", "r²SCAN+rVV10 single point of a slab in our DFT code, 2 runs (54 to 84 atoms): 139 to 161 s each on 16 vCPUs (Intel Xeon).", "r²SCAN+rVV10 relaxation of a slab in our DFT code, 2 runs (54 atoms): 327 to 408 s each on 16 vCPUs (Intel Xeon).", "r²SCAN+rVV10 single point of a slab in our DFT code, 2 runs (54 atoms): 372 to 622 s each on 16 vCPUs (Intel Xeon)."]}